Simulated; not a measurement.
{"series": "Adsorption of Ru(chd)(CO)3 on bare oxides", "what_changes": "the oxide", "about": "These values are gathered from the members' own records, and the series may have further members that aren't given here. A pair of members is compared in the methods that have both. The methods disagree on it if two put it in opposite orders, each by more than any stated margin, and it's otherwise too close to tell if one is within that margin. Signs are counted likewise. A percentage is null where the mean size is within the margin. Agreement between methods doesn't show that they're right.", "quantities": [{"quantity": "adsorption energy, in eV", "methods_and_checks": ["Plane-wave PAW DFT, with one adsorbate in a periodic slab's cell. A learned potential proposed the poses, r²SCAN+rVV10 relaxed the best, and the other functionals took its lowest structure, which they relaxed again on metals and left as it was elsewhere, so another form may be lower in them. Each value is for the lowest structure found in which the adsorbate stays whole, counted from the clean slab and the free adsorbate, and is negative for binding. A member that reacted in every start, or in effect in its lowest structure, is missing. Reactions weren't searched for and no barrier was calculated, so a member with no remark on a lower product may be only metastable too. Members can also differ in their cell, as each one's coverage shows, and unlike surfaces in their slab's thickness and in how fully they're ended."], "members": [{"member": "bare Cu₂O(111)", "note": "0.8 per nm²; O bonded to the surface's Cu at 1.85 Å, with 1 Cu–O bond of the slab opened; counted from another form of the clean slab, 0.12 eV below its first in r²SCAN+rVV10; the search also met a lower product of a reaction, at -1.89 eV in r²SCAN+rVV10; its class is unchecked against measurements", "r²SCAN+rVV10": -1.74, "rev-vdW-DF2": -1.3, "RPBE-D3": -1.55, "HSE06-D3": -1.84, "ωB97M-V": -1.57}, {"member": "bare α-MoO₃(010)", "note": "0.8 per nm²; no bond to the surface; its class is unchecked against measurements; its own record has a doubt", "r²SCAN+rVV10": -0.56, "rev-vdW-DF2": -0.46, "RPBE-D3": -0.48, "HSE06-D3": -0.48}, {"member": "bare monoclinic WO₃(001)", "note": "0.9 per nm²; O bonded to the surface's W at 2.62 Å; its class is unchecked against measurements", "r²SCAN+rVV10": -1.0, "rev-vdW-DF2": -0.71, "RPBE-D3": -0.68, "HSE06-D3": -0.97, "ωB97M-V": -0.96}], "agreement": {"margin": 0.05, "all methods": {"on_each_member's_sign": {"agree": 3, "disagree": 0}, "on_each_pair's_order": {"agree": 3, "disagree": 0}}, "rev-vdW-DF2 against r²SCAN+rVV10": {"on_each_member's_sign": {"agree": 3, "disagree": 0}, "on_each_pair's_order": {"agree": 3, "disagree": 0}, "mean_difference": 0.277, "mean_absolute_difference_as_percent_of_the_mean_size": 25.2, "mean_absolute_difference_in_changes_between_members_as_percent_of_their_mean_size": 28.8}, "RPBE-D3 against r²SCAN+rVV10": {"on_each_member's_sign": {"agree": 3, "disagree": 0}, "on_each_pair's_order": {"agree": 3, "disagree": 0}, "mean_difference": 0.197, "mean_absolute_difference_as_percent_of_the_mean_size": 17.9, "mean_absolute_difference_in_changes_between_members_as_percent_of_their_mean_size": 20.3}, "HSE06-D3 against r²SCAN+rVV10": {"on_each_member's_sign": {"agree": 3, "disagree": 0}, "on_each_pair's_order": {"agree": 3, "disagree": 0}, "mean_difference": 0.00333, "mean_absolute_difference_as_percent_of_the_mean_size": 6.4, "mean_absolute_difference_in_changes_between_members_as_percent_of_their_mean_size": 15.3}, "ωB97M-V against r²SCAN+rVV10": {"on_each_member's_sign": {"agree": 2, "disagree": 0}, "on_each_pair's_order": {"agree": 1, "disagree": 0}, "mean_difference": 0.105, "mean_absolute_difference_as_percent_of_the_mean_size": 7.7, "mean_absolute_difference_in_changes_between_members_as_percent_of_their_mean_size": 17.6}}}]}